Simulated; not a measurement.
{"formula": "La4VOSe6", "space_group": "P6_3mc", "property": "effective masses", "method": {"name": "r²SCAN without spin–orbit coupling or phonons, as the bare bands' conductivity masses, averaged over each edge's carriers at 300 K", "program": "The DFT code and BoltzTraP2 26.3.1"}, "notes": ["A carrier's mass is the harmonic mean over directions.", "The distance to the next band is the least at one k-point, among the states within 0.1 eV of the edge.", "The masses are averaged over magnetic domains.", "The moments are held in their order, which a real crystal may have lost at 300 K. Another order, even of nearly the same energy, can halve or double a heavy mass.", "The remaining notes are on the crystal's structure and ground state.", "r²SCAN can choose the wrong magnetic order, or give one to a crystal that really has none."], "caution": "Some of these results are doubtful; see the notes after them.", "structure": {"cell": {"a": 9.794, "c": 7.067}, "sites": [["La", "2b", "1/3", "2/3", 0], ["La", "6c", 0.1992, 0.8008, 0.4525], ["V", "2a", 0, 0, 0.3021], ["O", "2b", "1/3", "2/3", 0.335], ["Se", "6c", 0.1207, 0.8793, 0.0565], ["Se", "6c", 0.4704, 0.5296, 0.739]], "relaxed_in": "r²SCAN", "starting_structure": "a guess, made by putting other elements into another crystal's structure, and relaxing or resizing it with learned potentials"}, "values": {"electron_mass_mₑ": 4.5, "electron_masses_by_direction_mₑ": {"in the ab plane": 6.9, "along c": 2.7}, "electron_density_of_states_mass_mₑ": 5.7, "effective_density_of_conduction_states_at_300_K_per_cm3": 3.4e+20, "distance_to_the_next_conduction_band_of_its_spin_eV": 0.0, "hole_mass_mₑ": 3.2, "hole_masses_by_direction_mₑ": {"in the ab plane": 14, "along c": 1.2}, "hole_density_of_states_mass_mₑ": 5.3, "effective_density_of_valence_states_at_300_K_per_cm3": 3e+20, "distance_to_the_next_valence_band_of_its_spin_eV": 0.0}, "ground_state": {"method": "r²SCAN", "program": "dft", "energy_above_hull_meV_per_atom": 0, "magnetic_order": "antiferromagnetic"}, "notes_on_the_results": {"notes": ["Two bands of one spin meet at the conduction bottom, to within 5 meV.", "Two bands of one spin meet at the valence top, to within 5 meV.", "The magnetic cell is twice as large as the crystal's primitive cell. That folds the bands, so the next band can be the same one, brought from another wavevector.", "The remaining notes are on the crystal's structure and ground state.", "Without a U, the gap in r²SCAN of a compound with moments on an open d shell can be several times too narrow."], "on_the_method": {"known_error": "We have no test on magnets or on bands as narrow as its electrons' and holes', whose masses depend strongly on the functional, and whose real carriers often hop as small polarons."}}, "run_times": {"this_property": ["r²SCAN single point with band energies, 8 runs (48 atoms, 36 k-points, spin-polarised): from 59 s (bands at 1 k-point) to 21 min (bands at 207 k-points) on 16 vCPUs (AMD EPYC), summing to 1.8 h.", "BoltzTraP2, band interpolation and Boltzmann transport (48 atoms, 48 bands, 291 irreducible k-points): 8 s on 4 vCPUs (AMD EPYC).", "Together these used 29 vCPU-hours."]}}